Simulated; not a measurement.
{"formula": "V5Mn4P4", "space_group": "I4/m", "property": "plasma frequency and Fermi velocity", "method": {"name": "r²SCAN", "program": "The DFT code and BoltzTraP2 26.3.1", "known_error": "In our tests on 28 metals, its plasma frequencies missed the measured ones by 13% in the median and were mostly too high, most of all in the magnets Fe and FeSn, at 1.7 and 2.6 times the measured."}, "notes": ["BoltzTraP2 interpolated the bands from 3660 irreducible k-points. The sums over the Fermi surface are at 300 K, without spin–orbit coupling, averaged over magnetic domains. The plasma frequency is Drude's, unscreened. All electrons are taken to have one mean free path λ, which isn't calculated. Correlations that make electrons heavier are left out.", "These are the figures of the magnetic order that is given, and can change much with that order.", "The remaining notes are on the crystal's structure and ground state.", "r²SCAN can give a metal moments that are too large, or that the real one lacks, and can choose the wrong order."], "caution": "The crystal's structure or ground state is in some doubt; see the notes after the results.", "values": {"plasma_frequency_eV": 1.77, "rms_fermi_velocity_1e5_m_per_s": 1.5, "resistivity_times_mean_free_path_1e-16_ohm_m2": 25.2, "lowest_plasma_frequency_eV": 1.65, "highest_plasma_frequency_eV": 1.98, "resistivity_times_mean_free_path_along_best_axis_1e-16_ohm_m2": 20.8, "resistivity_times_mean_free_path_along_worst_axis_1e-16_ohm_m2": 28.2}, "structure": {"cell": {"a": 9.659, "c": 3.389}, "sites": [["V", "2a", 0, 0, 0], ["V", "8h", 0.3056, 0.3798, 0], ["Mn", "8h", 0.1039, 0.5869, 0], ["P", "8h", 0.0645, 0.2416, 0]], "relaxed_in": "r²SCAN", "starting_structure": "a guess, made by putting other elements into a known structure and scaling its cell"}, "ground_state": {"method": "r²SCAN", "program": "dft", "energy_above_hull_meV_per_atom": 52, "magnetic_order": "antiferromagnetic"}, "notes_on_the_results": {"notes": ["The plasma frequency is 1.65 eV in the ab plane and 1.98 along c, with a root mean square of 1.77. On their own k-mesh, these sums have 0.65 states per eV and atom at the Fermi level.", "The resistivity times λ is 28.2 × 10⁻¹⁶ Ω m² in the ab plane and 20.8 along c, with a harmonic mean of 25.2.", "The remaining notes are on the crystal's structure and ground state.", "In its magnetic order, a distortion strains the crystal by up to 0.3% and shifts atoms by up to 0.02 Å, which is averaged out in the structure that is given."]}, "run_times": {"this_property": ["r²SCAN single point with band energies, 22 runs (26 atoms, 324 k-points, spin-polarised): from 83 s (bands at 72 k-points) to 3.7 min (bands at 366 k-points) on 16 vCPUs (AMD EPYC), summing to 62 min.", "BoltzTraP2, band interpolation and Boltzmann transport, 4 runs (26 atoms, 30 bands): from 5 s (182 irreducible k-points) to 13 s (1,320 irreducible k-points) on 4 vCPUs (AMD EPYC), summing to 31 s.", "BoltzTraP2, band interpolation and Boltzmann transport (26 atoms, 30 bands, 3,660 irreducible k-points): 2.5 min on 32 vCPUs (AMD EPYC).", "Together these used 18 vCPU-hours."]}}